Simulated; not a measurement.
{"formula": "CaAl4S7", "space_group": "Pmn2_1", "property": "elastic stiffness", "method": {"name": "r²SCAN, from the stresses under small strains with the atoms relaxed, at 0 K", "program": "dft", "known_error": "In our tests of r²SCAN on semiconductors and insulators without moments, the bulk modulus was typically 6% from the measured one (167 crystals), and the shear modulus 4%, mostly too high (57)."}, "notes": ["The remaining notes are on the crystal's structure and ground state.", "The gap in r²SCAN is typically 20 to 30% too narrow, by our tests."], "caution": "Some of these results are doubtful; see the notes after them.", "structure": {"cell": {"a": 15.141, "b": 6.278, "c": 5.874}, "sites": [["Ca", "2a", 0, 0.0209, 0], ["Al", "4b", 0.1206, 0.6591, 0.4576], ["Al", "4b", 0.2449, 0.179, 0.4715], ["S", "2a", 0, 0.8483, 0.5534], ["S", "4b", 0.1178, 0.3222, 0.5705], ["S", "4b", 0.1235, 0.6953, 0.0758], ["S", "4b", 0.2535, 0.1712, 0.0809]], "relaxed_in": "r²SCAN", "starting_structure": "a guess, made by putting other elements into a known structure and scaling its cell"}, "values": {"bulk_modulus_GPa": null, "shear_modulus_GPa": null, "young_modulus_GPa": null, "poisson_ratio": null, "elastically_stable": null, "elastic_constants_GPa": null, "density_g_per_cm3": 2.22}, "ground_state": {"method": "r²SCAN", "program": "dft", "energy_above_hull_meV_per_atom": 67, "magnetic_order": "none"}, "notes_on_the_results": {"notes": ["A strain of about 1% moves atoms by up to 0.15 Å, too far for the stresses to be taken as linear in it, so there are no reliable elastic constants. The crystal is very soft along that motion, or unstable. Atoms of the site Ca move furthest, one of them roughly along c, under the strain ε₁ = +1%, ε₄ = +1.5% (x along a and y in the plane of a and b).", "A linear fit to the stresses all the same gives, in GPa, C₁₁ = 43.8, C₁₂ = 13.4, C₁₃ = 10.4, C₂₂ = 55.5, C₂₃ = 8.2, C₃₃ = 49.9, C₄₄ = −4.2, C₅₅ = 8.2, C₆₆ = 7.8 (atoms relaxed under strains of about 1%, x along a and y in the plane of a and b). By those the crystal would be mechanically unstable, but such a fit can't show that it is. These numbers may be far off, and don't count as results.", "The remaining notes are on the crystal's structure and ground state.", "The crystal's relaxation moved far from the starting structure.", "Another structure of this formula, one built by analogy with a form of BaAl₄S₇, in space group Pmn2_1 too but with its atoms arranged differently, lies 15 meV per atom below the crystal."]}, "run_times": {"this_property": ["r²SCAN relaxation in a fixed cell for the elastic constants, 6 runs (24 atoms, 40 k-points): from 25 s (5 steps) to 89 s (6 steps) on 16 vCPUs, summing to 4.3 min."]}}